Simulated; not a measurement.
{"material": "P-43n Ag₃PO₄(110) on F-43m LiZnN(110)", "family": "junctions of semiconductors and insulators", "design": {"substrate": "LiZnN", "film": "Ag3PO4", "fit": 1}, "method": "One abrupt interface between two stoichiometric slabs in vacuum, at 0 K, with the film strained to the substrate. Indices are on the axes of each space group's standard setting. Each crystal was relaxed beforehand in r²SCAN+rVV10 in VASP. The learned potential PET-MAD ranked its faces and endings, and with D3 chose the arrangement, and but for magnetic metals and some other magnets set the film's thinning and inner displacements and each slab's far face, which DFT holds as they are. r²SCAN+rVV10 in our DFT code (PAW, 480 eV, dipole correction) relaxed up to 6 Å on each side of the interface, and the same atoms of each slab alone, for up to three pairs of endings. The values are those of the pair with the highest work of separation less the cost of its two cuts, which is the potential's less what the bare slabs gain in DFT. Band edges are those of the unstrained bulk crystals in HSE06, plus any spin–orbit shift from r²SCAN in VASP, lined up by the atoms' potentials in each slab's middle, and followed to the interface along any field there.", "check_against_measurements": {"summary": "The valence offsets were compared with published measurements on 103 pairs, whatever face was measured, and the conduction offsets on 40, many of them derived from measured gaps. They were 0.91 and 0.93 eV off (root mean square). Half of the valence offsets were within 0.38 eV, but 19 missed by over 1 eV, and the worst by 3.9 eV. Sorted afterwards, those with a face that is said to be made neutral by a partly filled plane, or with a warning of a field, did no better than predicting no change, and those with a gap of over 6 eV were about 1.2 eV off. The work and the dipole are unchecked. About a fifth of the library was added after this comparison: most of its magnets, ordered alloys and semimetals, every crystal of over 24 atoms, and those with Pr, Nd or a noble gas.", "properties": {"valence offset": {"bar": "missed, with a mean error in a change of 0.92 eV, against a bar of 0.35 and 1.76 for predicting no change", "least_change_taken_as_resolved": "0.95 eV"}, "conduction offset": {"bar": "missed, with a mean error in a change of 0.70 eV, against a bar of 0.35 and 1.42 for predicting no change", "least_change_taken_as_resolved": "0.95 eV"}}}, "known_limit": "Our DFT code often warns that a k-mesh, which is shifted off Γ, lacks the crystal's symmetry. For 107 bulk crystals with that warning, the HSE06 gaps were within 0.1 eV of VASP's. Its effect on the slabs is untested.", "warnings": ["Nothing tests how far the two crystals would react in time, or whether this interface could be grown. Other faces, endings or oxygen contents can give very different values."], "caution": "Some of these results are doubtful; see the notes after them.", "substrate": {"formula": "LiZnN", "space_group": "F-43m", "lattice_lengths_A": [4.86, 4.86, 4.86], "face": "(110)", "cells_in_the_ending": 1, "outer_planes_before_relaxing": "LiZnN, LiZnN at 1.7 Å", "on_the_relaxed_bare_face": "each element's outermost atom lies at a depth of 0.0 Å for Li, 0.4 Å for N and 0.6 Å for Zn", "hse06_gap_eV": 1.9, "r2scan_rvv10_gap_without_spin_orbit_coupling_eV": 1.03, "spin_orbit_coupling_included": true, "bare_ionisation_energy_eV": 4.47, "bare_electron_affinity_eV": 2.57}, "film": {"formula": "Ag3PO4", "space_group": "P-43n", "lattice_lengths_A": [5.982, 5.982, 5.982], "face": "(110)", "cells_in_the_ending": 1, "outer_planes_before_relaxing": "Ag, Ag₂O₂ at 1.0 Å, P₂O₄ at 2.1 Å (the cut goes through a plane of Ag₂, and leaves it partly filled, with Ag)", "on_the_relaxed_bare_face": "each element's outermost atom lies at a depth of 0.0 Å for Ag, 0.2 Å for O and 1.3 Å for P", "note": "The lattice lengths are the unstrained crystal's, and the bare levels the strained film's.", "hse06_gap_eV": 1.77, "r2scan_rvv10_gap_without_spin_orbit_coupling_eV": 0.56, "spin_orbit_coupling_included": true, "bare_ionisation_energy_eV": 6.36, "bare_electron_affinity_eV": 4.59}, "fit": "1 cell of Ag₃PO₄(110) on 3 of LiZnN(110), with [001] along [1-1-2], in 50.1 Å² and 213 atoms; the film is strained by −0.5% and −0.5% in the plane and +0.9% along its normal", "values": {"valence_offset_eV": -1.05, "conduction_offset_eV": -1.18, "work_of_separation_J_per_m2": 1.97, "shortest_distance_across_A": 1.88, "interface_dipole_eV": 0.83, "alignment": "staggered (type II), with the lower conduction edge in Ag₃PO₄ and the higher valence edge in LiZnN"}, "standard_errors": {"valence_offset_eV": 0.2, "conduction_offset_eV": 0.2, "interface_dipole_eV": 0.2}, "definitions": {"valence_offset_eV": "The film's valence edge less the substrate's.", "conduction_offset_eV": "The film's conduction edge less the substrate's.", "work_of_separation_J_per_m2": "The energy to part the interface into two relaxed slabs, with the film still strained.", "shortest_distance_across_A": "The shortest distance between an atom of the substrate and one of the film.", "interface_dipole_eV": "How far joining raises the film's levels against the substrate's, from where a common vacuum level puts them.", "standard_errors": "Rough allowances for tied endings, a field in a slab, charge in r²SCAN's bands or a semimetal's gap on the k-mesh. They aren't statistical, and leave out the method's own error."}, "search": ["the learned potential PET-MAD, with D3's dispersion, relaxed 32 placings, and has a work of separation of 2.02 J/m² for this one", "LiZnN ends, before relaxing and in one cell of its face, in LiZnN, LiZnN at 1.7 Å", "Ag₃PO₄ ends, before relaxing and in one cell of its face, in Ag, Ag₂O₂ at 1.0 Å, P₂O₄ at 2.1 Å (the cut goes through a plane of Ag₂, and leaves it partly filled, with Ag)"], "other_endings": [], "bonding": "shortest distance across 1.88 Å (O–Li, the film's atom first); contacts within 1.17 times their covalent radii and 0.7 Å of both atoms' shortest: O–Li 8.0 per nm² at 1.88–1.95 Å, Ag–N 6.0 per nm² at 2.12–2.20 Å, O–Zn 2.0 per nm² at 2.14 Å, Ag–Li 4.0 per nm² at 2.53–2.59 Å, Ag–Zn 6.0 per nm² at 2.67–2.78 Å", "structure": {"cell_A": [[3.436, 4.86, 0.0], [-6.873, 4.86, 0.0], [0.0, 0.0, 60.48]], "symbols": "Li Zn N Li Zn N Li Zn N Li Zn N Li Zn N Li Zn N Li Zn N Li Zn N Li Zn N Li Zn N Li Zn N Li Zn N Li Zn N Li Zn N Li Zn N Li Zn N Li Zn N Li Zn N Li Zn N Li Zn N Li Zn N Li Zn N Li Zn N Li Zn N Li Zn N Li Zn N Li Zn N Li Zn N Li Zn N Li Zn N Li Zn N Li Zn N Li Zn N Li Zn N Li Zn N Li Zn N Li Zn N Li Zn N Li Zn N Ag O O Ag Ag P P O O O O Ag Ag O O Ag Ag O O Ag Ag P P O O O O Ag Ag O O Ag Ag O O Ag Ag P P O O O O Ag Ag O O Ag Ag O O Ag Ag P P O O O O Ag Ag O O Ag Ag O O Ag Ag P P O O O O Ag Ag O O Ag Ag O O Ag Ag P P O O O O Ag Ag O O Ag", "substrate_atoms": 117, "positions_from_the_learned_potential_A": [[-0.0, 4.86, 6.8], [-3.44, 7.51, 7.31], [-1.72, 8.48, 7.16], [-1.72, 7.24, 8.89], [-5.16, 4.84, 8.75], [-3.44, 6.07, 8.78], [-0.0, 0.0, 10.51], [-3.44, 2.45, 10.55], [-5.15, 3.65, 10.54], [-1.72, 7.29, 12.24], [-1.72, 4.86, 12.24], [-0.0, 6.07, 12.24], [-3.44, 4.86, 13.96], [-3.44, 7.29, 13.96], [-5.15, 3.64, 13.96], [-1.72, 7.29, 15.67], [-1.72, 4.86, 15.67], [-3.44, 6.07, 15.67], [-0.0, 4.86, 17.39], [-3.44, 7.29, 17.39], [-5.15, 3.64, 17.39], [-1.72, 7.29, 19.11], [-1.72, 4.86, 19.11], [-3.44, 6.07, 19.11], [-3.44, 4.86, 20.83], [-3.44, 2.43, 20.83], [-1.72, 8.5, 20.83], [-1.72, 7.29, 22.55], [-5.15, 4.86, 22.55], [-0.0, 6.07, 22.55], [-3.44, 4.87, 24.3], [-3.44, 7.3, 24.26], [-5.15, 3.65, 24.26], [-1.65, 7.26, 25.94], [-1.72, 4.91, 26.03], [-3.45, 6.09, 25.99], [-3.51, 4.95, 27.96], [-3.48, 7.66, 27.37], [-1.67, 8.42, 27.62], [-3.44, 4.86, 6.8], [0.0, 2.65, 7.31], [1.72, 3.62, 7.16], [-5.15, 7.24, 8.89], [1.72, 4.84, 8.75], [0.0, 1.21, 8.78], [-0.0, 4.86, 10.51], [-3.44, 7.31, 10.55], [1.72, 3.65, 10.54], [1.72, 2.43, 12.24], [-5.15, 4.86, 12.24], [-3.44, 6.07, 12.24], [0.0, 0.0, 13.96], [-0.0, 2.43, 13.96], [1.72, 3.64, 13.96], [-5.15, 7.29, 15.67], [-5.15, 4.86, 15.67], [0.0, 1.21, 15.67], [-3.44, 4.86, 17.39], [-0.0, 2.43, 17.39], [1.72, 3.64, 17.39], [-5.15, 7.29, 19.11], [-5.15, 4.86, 19.11], [-0.0, 1.21, 19.11], [0.0, 0.0, 20.83], [-3.44, 7.29, 20.83], [1.72, 3.64, 20.83], [1.72, 2.43, 22.55], [1.72, 4.86, 22.55], [-3.44, 6.07, 22.55], [-0.01, 0.01, 24.26], [-0.01, 2.46, 24.21], [1.72, 3.65, 24.22], [1.62, 2.39, 25.87], [-5.2, 4.89, 26.04], [-0.02, 1.22, 25.9], [-5.91, 5.02, 28.9], [-0.12, 2.4, 27.59], [1.58, 3.49, 27.48], [-0.0, 0.0, 6.8], [-3.44, 2.65, 7.31], [-1.72, 3.62, 7.16], [-1.72, 2.38, 8.89], [-1.72, 4.84, 8.75], [0.0, 6.07, 8.78], [-3.44, 4.86, 10.51], [0.0, 2.45, 10.55], [-1.72, 3.65, 10.54], [-1.72, 2.43, 12.24], [1.72, 4.86, 12.24], [-0.0, 1.21, 12.24], [-0.0, 4.86, 13.96], [-3.44, 2.43, 13.96], [-1.72, 3.64, 13.96], [-1.72, 2.43, 15.67], [1.72, 4.86, 15.67], [0.0, 6.07, 15.67], [-0.0, 0.0, 17.39], [-3.44, 2.43, 17.39], [-1.72, 3.64, 17.39], [-1.72, 2.43, 19.11], [1.72, 4.86, 19.11], [-0.0, 6.07, 19.11], [-0.0, 4.86, 20.83], [-0.0, 2.43, 20.83], [-1.72, 3.64, 20.83], [-1.72, 2.43, 22.55], [-1.72, 4.86, 22.55], [-0.0, 1.21, 22.55], [0.02, 4.87, 24.31], [-3.43, 2.45, 24.24], [-1.72, 3.67, 24.23], [-1.71, 2.45, 25.87], [1.79, 4.88, 26.04], [0.03, 6.09, 25.97], [0.18, 4.85, 27.85], [-3.33, 2.54, 27.6], [-1.7, 3.65, 27.56], [-5.23, 6.45, 53.68], [-0.57, 2.48, 53.4], [-2.89, 7.18, 53.47], [-3.0, 5.07, 52.9], [0.95, 6.3, 53.04], [-0.24, 3.42, 52.22], [-2.18, 8.06, 52.43], [-6.14, 4.65, 52.46], [-4.08, 3.21, 52.67], [-0.66, 4.88, 52.49], [1.28, 3.4, 51.94], [2.57, 5.27, 51.0], [-4.77, 6.5, 50.88], [-0.98, 2.88, 50.95], [-2.44, 7.46, 51.0], [-2.74, 3.84, 50.18], [-0.82, 6.18, 50.2], [-4.25, 5.12, 49.22], [0.93, 5.14, 49.24], [0.41, 2.89, 48.96], [-2.81, 8.76, 49.04], [-3.72, 5.86, 47.95], [1.43, 5.86, 47.95], [-2.52, 2.46, 47.96], [-0.45, 0.99, 47.94], [-4.24, 7.32, 47.94], [-2.17, 5.85, 47.95], [-1.15, 7.68, 46.87], [-1.14, 4.02, 46.87], [-4.23, 5.13, 46.69], [0.92, 5.13, 46.68], [0.58, 1.0, 45.82], [2.3, 3.43, 45.81], [-0.79, 2.7, 44.95], [-2.51, 7.56, 44.94], [-2.87, 5.24, 44.76], [0.58, 6.45, 44.76], [-0.28, 3.43, 43.68], [-2.0, 8.29, 43.68], [-5.96, 4.89, 43.69], [-3.89, 3.42, 43.67], [-0.8, 4.89, 43.67], [1.27, 3.42, 43.68], [2.28, 5.25, 42.6], [-4.58, 6.45, 42.6], [-0.8, 2.7, 42.42], [-2.52, 7.56, 42.41], [-2.86, 3.43, 41.55], [-1.14, 5.86, 41.55], [-4.23, 5.13, 40.68], [0.92, 5.13, 40.67], [0.56, 2.81, 40.49], [-2.86, 8.88, 40.49], [-3.72, 5.86, 39.41], [1.43, 5.86, 39.41], [-2.52, 2.46, 39.42], [-0.45, 0.99, 39.41], [-4.24, 7.32, 39.4], [-2.17, 5.85, 39.41], [-1.15, 7.68, 38.33], [-1.14, 4.02, 38.33], [-4.23, 5.13, 38.15], [0.92, 5.13, 38.14], [0.58, 1.0, 37.28], [2.3, 3.43, 37.28], [-0.79, 2.7, 36.41], [-2.51, 7.56, 36.4], [-2.87, 5.24, 36.22], [0.58, 6.45, 36.22], [-0.28, 3.43, 35.14], [-2.0, 8.29, 35.14], [-5.96, 4.89, 35.15], [-3.89, 3.42, 35.14], [-0.8, 4.89, 35.14], [1.27, 3.42, 35.15], [2.1, 5.29, 34.03], [-4.5, 6.35, 34.14], [-0.77, 2.67, 33.88], [-2.54, 7.57, 33.88], [-3.08, 2.76, 33.02], [-1.52, 5.52, 33.16], [-4.28, 4.63, 32.12], [1.81, 5.03, 31.27], [0.2, 3.6, 31.98], [-3.05, 8.95, 31.98], [-3.92, 5.76, 31.14], [-1.69, 1.35, 30.25], [-1.82, 2.64, 31.09], [-0.4, 1.35, 29.41], [-4.63, 7.07, 31.56], [-2.35, 6.02, 31.21], [-1.85, 7.43, 29.57], [-1.55, 4.43, 29.61], [-4.24, 5.4, 29.69], [0.51, 6.07, 29.32], [1.92, 3.23, 29.55]], "relaxed_positions_A": [[-0.0, 4.86, 6.8], [-3.44, 7.51, 7.31], [-1.72, 8.48, 7.16], [-1.72, 7.24, 8.89], [-5.16, 4.84, 8.75], [-3.44, 6.07, 8.78], [-0.0, 0.0, 10.51], [-3.44, 2.45, 10.55], [-5.15, 3.65, 10.54], [-1.72, 7.29, 12.24], [-1.72, 4.86, 12.24], [0.0, 6.07, 12.24], [-3.44, 4.86, 13.96], [-3.44, 7.29, 13.96], [-5.15, 3.64, 13.96], [-1.72, 7.29, 15.67], [-1.72, 4.86, 15.67], [-3.44, 6.07, 15.67], [0.0, 4.86, 17.39], [-3.44, 7.29, 17.39], [-5.15, 3.64, 17.39], [-1.72, 7.29, 19.11], [-1.72, 4.86, 19.11], [-3.44, 6.07, 19.11], [-3.44, 4.86, 20.83], [-3.44, 2.43, 20.83], [-1.72, 8.5, 20.83], [-1.72, 7.29, 22.55], [-5.15, 4.86, 22.55], [0.0, 6.07, 22.55], [-3.44, 4.87, 24.31], [-3.44, 7.3, 24.26], [-5.16, 3.65, 24.27], [-1.65, 7.26, 25.94], [-1.71, 4.9, 26.05], [-3.46, 6.08, 26.01], [-3.56, 4.96, 27.96], [-3.47, 7.65, 27.38], [-1.67, 8.42, 27.64], [-3.44, 4.86, 6.8], [0.0, 2.65, 7.31], [1.72, 3.62, 7.16], [-5.15, 7.24, 8.89], [1.72, 4.84, 8.75], [0.0, 1.21, 8.78], [-0.0, 4.86, 10.51], [-3.44, 7.31, 10.55], [1.72, 3.65, 10.54], [1.72, 2.43, 12.24], [-5.15, 4.86, 12.24], [-3.44, 6.07, 12.24], [0.0, 0.0, 13.96], [0.0, 2.43, 13.96], [1.72, 3.64, 13.96], [-5.15, 7.29, 15.67], [-5.15, 4.86, 15.67], [0.0, 1.21, 15.67], [-3.44, 4.86, 17.39], [0.0, 2.43, 17.39], [1.72, 3.64, 17.39], [-5.15, 7.29, 19.11], [-5.15, 4.86, 19.11], [0.0, 1.21, 19.11], [0.0, 0.0, 20.83], [-3.44, 7.29, 20.83], [1.72, 3.64, 20.83], [1.72, 2.43, 22.55], [1.72, 4.86, 22.55], [-3.44, 6.07, 22.55], [-0.01, 0.01, 24.25], [-0.01, 2.46, 24.21], [1.72, 3.65, 24.24], [1.62, 2.39, 25.89], [-5.22, 4.88, 26.04], [-0.02, 1.22, 25.92], [-5.94, 5.01, 28.89], [-0.12, 2.39, 27.61], [1.59, 3.5, 27.51], [-0.0, 0.0, 6.8], [-3.44, 2.65, 7.31], [-1.72, 3.62, 7.16], [-1.72, 2.38, 8.89], [-1.72, 4.84, 8.75], [0.0, 6.07, 8.78], [-3.44, 4.86, 10.51], [0.0, 2.45, 10.55], [-1.72, 3.65, 10.54], [-1.72, 2.43, 12.24], [1.72, 4.86, 12.24], [0.0, 1.21, 12.24], [0.0, 4.86, 13.96], [-3.44, 2.43, 13.96], [-1.72, 3.64, 13.96], [-1.72, 2.43, 15.67], [1.72, 4.86, 15.67], [0.0, 6.07, 15.67], [0.0, 0.0, 17.39], [-3.44, 2.43, 17.39], [-1.72, 3.64, 17.39], [-1.72, 2.43, 19.11], [1.72, 4.86, 19.11], [0.0, 6.07, 19.11], [0.0, 4.86, 20.83], [0.0, 2.43, 20.83], [-1.72, 3.64, 20.83], [-1.72, 2.43, 22.55], [-1.72, 4.86, 22.55], [0.0, 1.21, 22.55], [0.02, 4.87, 24.31], [-3.43, 2.45, 24.23], [-1.72, 3.66, 24.24], [-1.7, 2.44, 25.86], [1.79, 4.87, 26.05], [0.04, 6.08, 25.99], [0.18, 4.86, 27.88], [-3.33, 2.54, 27.59], [-1.69, 3.64, 27.58], [-5.18, 6.47, 53.67], [-0.52, 2.5, 53.4], [-2.84, 7.2, 53.46], [-2.94, 5.09, 52.89], [1.0, 6.31, 53.03], [-0.18, 3.43, 52.22], [-2.12, 8.08, 52.42], [-6.08, 4.67, 52.45], [-4.02, 3.23, 52.66], [-0.61, 4.9, 52.48], [1.34, 3.42, 51.93], [2.63, 5.29, 50.99], [-4.71, 6.52, 50.87], [-0.93, 2.89, 50.94], [-2.38, 7.48, 50.99], [-2.69, 3.86, 50.17], [-0.76, 6.2, 50.19], [-4.2, 5.13, 49.21], [0.99, 5.15, 49.23], [0.47, 2.9, 48.95], [-2.75, 8.78, 49.03], [-3.66, 5.88, 47.94], [1.49, 5.88, 47.94], [-2.47, 2.48, 47.95], [-0.4, 1.01, 47.93], [-4.18, 7.34, 47.93], [-2.12, 5.87, 47.94], [-1.1, 7.7, 46.86], [-1.09, 4.04, 46.86], [-4.18, 5.15, 46.68], [0.97, 5.15, 46.67], [0.64, 1.02, 45.81], [2.35, 3.45, 45.81], [-0.74, 2.72, 44.94], [-2.46, 7.57, 44.93], [-2.82, 5.26, 44.75], [0.63, 6.47, 44.75], [-0.23, 3.45, 43.67], [-1.95, 8.31, 43.67], [-5.9, 4.91, 43.68], [-3.84, 3.44, 43.67], [-0.75, 4.91, 43.66], [1.32, 3.44, 43.67], [2.34, 5.27, 42.59], [-4.52, 6.47, 42.59], [-0.74, 2.72, 42.41], [-2.46, 7.58, 42.4], [-2.8, 3.45, 41.54], [-1.08, 5.88, 41.54], [-4.18, 5.15, 40.67], [0.98, 5.14, 40.66], [0.62, 2.83, 40.48], [-2.8, 8.9, 40.48], [-3.66, 5.88, 39.4], [1.49, 5.88, 39.4], [-2.47, 2.48, 39.41], [-0.4, 1.01, 39.4], [-4.18, 7.34, 39.4], [-2.12, 5.87, 39.41], [-1.1, 7.7, 38.32], [-1.09, 4.04, 38.32], [-4.18, 5.15, 38.14], [0.97, 5.15, 38.14], [0.64, 1.02, 37.27], [2.35, 3.45, 37.27], [-0.74, 2.72, 36.4], [-2.46, 7.57, 36.4], [-2.82, 5.26, 36.21], [0.63, 6.47, 36.21], [-0.23, 3.45, 35.13], [-1.95, 8.31, 35.13], [-5.9, 4.91, 35.14], [-3.84, 3.44, 35.13], [-0.75, 4.91, 35.13], [1.32, 3.44, 35.14], [2.19, 5.31, 34.03], [-4.46, 6.38, 34.13], [-0.72, 2.7, 33.87], [-2.49, 7.59, 33.88], [-3.04, 2.78, 33.03], [-1.51, 5.5, 33.16], [-4.32, 4.61, 32.12], [1.78, 5.05, 31.34], [0.17, 3.57, 31.87], [-3.06, 8.91, 31.91], [-3.94, 5.74, 31.16], [-1.71, 1.35, 30.29], [-1.83, 2.65, 31.12], [-0.41, 1.34, 29.46], [-4.62, 7.06, 31.62], [-2.38, 5.96, 31.22], [-1.83, 7.39, 29.58], [-1.62, 4.43, 29.59], [-4.3, 5.41, 29.71], [0.5, 6.07, 29.36], [1.96, 3.23, 29.58]], "largest_force_eV_per_A": 0.022}, "notes_on_the_results": {"warnings": ["Ag₃PO₄'s bare levels, and so the dipole, are those of its partly filled plane, and may be far from a real surface's. So may the line-up, where the crystals hardly bond.", "In r²SCAN's narrower gaps the two crystals' bands overlap, so charge that passes between them may make the offsets too small.", "The joined cell has rearranged, moving an atom of Li in LiZnN by 1.5 Å and an atom of O in Ag₃PO₄ by 1.4 Å, and another search could end elsewhere.", "The crystals have begun to react or mix, and the values include that. These atoms have lost at least half of their shortest bonds to their own crystal, and are bonded to the other: 1 Li of LiZnN (from N to O).", "Alone, the slab of Ag₃PO₄ has rearranged, moving an atom of Ag by 1.4 Å. Its bare levels are that slab's, and the work is measured against it."]}, "run_times": ["structure search with the learned potential PET-MAD and D3 (213 atoms): 1,344 s on 16 vCPUs (AMD EPYC).", "r²SCAN+rVV10 potentials and edges of a bulk crystal in our DFT code, 2 runs (3 to 16 atoms): 3 to 12 s each on 16 vCPUs (AMD EPYC, Intel Xeon).", "HSE06 band edges of a bulk crystal in our DFT code, 2 runs (3 to 16 atoms): 5 to 15 s each on 16 vCPUs (AMD EPYC).", "r²SCAN+rVV10 relaxation of a slab in our DFT code, 3 runs (96 to 213 atoms): 70 to 1,395 s each on 16 vCPUs (AMD EPYC, Intel Xeon).", "r²SCAN+rVV10 single point of a slab in our DFT code, 3 runs (96 to 213 atoms): 104 to 912 s each on 16 vCPUs (AMD EPYC, Intel Xeon)."]}